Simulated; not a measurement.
{"formula": "Ac4B4Br5", "space_group": "C2/m", "property": "orbital make-up of the electronic states", "method": {"name": "r²SCAN+rVV10, with Löwdin's projections of the states", "program": "our DFT code", "known_error": "In our tests on 61 crystals, our DFT code and VASP agreed within 0.05 eV on a centre and 1 point on a share nine times in ten, but another choice of orbitals often changes a share by 10 to 60% of itself, and typically moves a centre by 0.1 eV, or by 0.3 for an early metal's d and 0.7 for a metal's p."}, "notes": ["Our DFT code projects the states on free atoms' orbitals, made orthogonal by Löwdin's method, and our own script averages over energy, so counts and shares are approximate.", "A shell's centre is the mean energy of the middle 80% of its filled states, over all its element's atoms, and its marks are the means around their 10% and 90% points. Its count includes its share of the bonds, so a formally empty shell has one too.", "Energies are from the Fermi level, and states are counted down to −12 eV, or −17 for Ac 6d, B 2p and Br 4p. A shell may have gaps between its marks, so its centre is a mean and needn't be a level. Weight in a distant band can pull a mark far out, and the centre too.", "Densities of states are of both spins, and are converged to about 5%, except beside narrow peaks and in dips. Those at the Fermi level are averaged over about 0.1 eV, so beside a steep edge they take in its tail.", "The rest of the states lies in shells that aren't named, such as most elements' outer s, or in no orbital, as between the atoms. Most metals' empty p shells aren't projected on, so their neighbours' counts and shares take in part of that weight.", "The d shell of Ac is wide enough to take in part of the neighbours' states, so its weight in the filled states and at the Fermi level can be too high.", "The f shell of Ac is empty in the free atom, so its count is mixed in from other states, and its weight in the filled states and at the Fermi level depends much on the projection.", "These states are calculated without spin–orbit coupling, which would split Br 4p."], "caution": "The crystal's structure or ground state is in some doubt; see the notes after the results.", "structure": {"cell": {"a": 17.825, "b": 4.366, "c": 10.03, "beta": 120.98}, "sites": [["Ac", "4i", 0.1578, 0, 0.2338], ["Ac", "4i", 0.4382, 0, 0.1957], ["B", "4g", 0, 0.3161, 0], ["B", "4i", 0.0228, 0, 0.9286], ["Br", "2c", 0, 0, 0.5], ["Br", "4i", 0.241, 0, 0.847], ["Br", "4i", 0.3525, 0, 0.5488]], "relaxed_in": "r²SCAN+rVV10", "starting_structure": "a guess, made by putting other elements into another crystal's structure, and relaxing or resizing it with learned potentials"}, "values": {"filled_shells": {"Ac 6d": {"electrons_per_atom": 1.8, "centre_eV": -3.97, "lower_mark_eV": -8.0, "upper_mark_eV": -0.9}, "Ac 5f": {"electrons_per_atom": 0.4, "centre_eV": -4.45, "lower_mark_eV": -7.3, "upper_mark_eV": -1.1}, "B 2p": {"electrons_per_atom": 2.4, "centre_eV": null, "lower_mark_eV": null, "upper_mark_eV": -1.3}, "Br 4p": {"electrons_per_atom": 5.3, "centre_eV": -5.71, "lower_mark_eV": -6.7, "upper_mark_eV": -4.4}}, "states_at_the_fermi_level_per_eV_per_atom": 0.036, "mean_states_per_eV_per_atom_in_ranges_from_the_fermi_level": {"−1.5 to 0 eV": 0.2, "−0.3 to 0 eV": 0.047, "0 to 0.3 eV": 0.059, "0 to 1.5 eV": 0.31}, "shares_at_the_fermi_level_percent": {"Ac 6d": 49, "B 2p": 33, "Ac 5f": 11, "Br 4p": 2, "the rest": 5}, "states_at_the_fermi_level_per_eV_per_atom_of_its_element": {"Ac 6d": 0.057, "Ac 5f": 0.013, "B 2p": 0.039, "Br 4p": 0.002}}, "ground_state": {"method": "r²SCAN+rVV10", "program": "our DFT code", "energy_above_hull_meV_per_atom": 0, "magnetic_order": "none"}, "notes_on_the_results": {"notes": ["Part of B 2p lies far down, among the s bands, which pull its lower mark down to −11.1 eV, and can pull its centre too, which comes out at −4.19 eV, so neither is given as a value.", "Within 1.5 eV of the Fermi level the density of states, per eV and atom and averaged over about 0.1 eV, is highest (0.68) at −1.20 eV. It stays above half of that from −1.38 to −1.07 eV. Within 1.5 eV of the Fermi level it is lowest (0.036) at +0.05 eV.", "The remaining notes are on the crystal's structure and ground state.", "The crystal's relaxation moved far from the starting structure.", "The crystal's relaxation began in space group C2/m with 26 atoms in the primitive cell, and ended within 0.03 Å of a smaller cell in that group."]}, "run_times": {"this_property": ["Our DFT code, r²SCAN+rVV10 single point with density of states (13 atoms, 9×9×9 k-mesh, 16×16×16 k-mesh for the density of states): 7.2 min on 16 vCPUs (Intel Xeon)."]}}